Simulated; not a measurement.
{"reaction": "SiCl4 + H2O → SiCl3OH + HCl", "what": "Protolysis in the gas: the OH of H2O takes the place of Cl on Si, and that leaves with its H.", "about": "One reaction of two uncharged molecules in the gas. The first is a precursor for atomic layer or chemical vapour deposition, a fragment of one or the product of its earlier exchanges, and the other a co-reactant, etchant, by-product or radical that it may meet. Such reactions run where doses overlap, and are only analogues of those on a surface. The reaction was listed by rule, so the same pair may react faster in another way, and its molecules may never have been made. Each is taken as a monomer, though some, such as BH3 and many of Al's, dimerise. Formulas show which atoms are joined, and no multiple bonds.", "method": {"program": "PySCF 2.15.1, in Gaussian basis sets with density fitting. Elements beyond Kr have scalar-relativistic core potentials, and lighter ones no relativity.", "search": "The learned potential OrbMol-v2 searched each molecule's shapes, conformers and spins. It sought the path from random guesses with the bonds half made, and by drawing the free molecules together, and followed each saddle down on both sides. Isomers of one complex are taken to interconvert freely.", "structures": "The lowest few forms of each molecule and the lowest path's saddles were relaxed in ωB97X-D3(BJ), in def2-TZVP with def2-SVP on C and H. So were that path's intermediates, and the reactants' complex and the deepest one where the potential binds them by over 34 kJ/mol, in one whole spin. That functional also gave the harmonic vibrations (by finite differences), the dipoles, the Mayer bond orders and the Hirshfeld charges, whose free atoms are spherical, spin-restricted Hartree–Fock ones.", "energies": "Single points on those structures in def2-TZVPD, with no counterpoise correction. ωB97M-V is the main method, and each molecule has the spin that is lowest in it. Open shells are unrestricted, and so is a singlet saddle, pair's complex or molecule with a partly filled d shell, where ωB97X-D3(BJ) finds that lower. Those states were tested for stability only in that functional, from which the others start. The d⁰ molecules of Cr, Ru and Os were tested too, unless a doubt says otherwise, but are taken as open shells only where all four functionals prefer that by 8 kJ/mol or more, since exact exchange favours it. Other singlet molecules are restricted and untested. r²SCAN has no exact exchange, and usually puts barriers too low. Spin–orbit coupling is left out, but for the levels of free O, OH and halogen atoms, which are from separate first-order PBE0 runs in our DFT code.", "CCSD(T)": "On restricted Hartree–Fock orbitals with a frozen core, in def2-TZVPP, plus MP2's change on going to def2-QZVPP. It isn't extrapolated to a complete basis. Transition metals' outer s and p shells, and the d shells of Ga to Br and In to I, are correlated in these valence bases with no counterpoise correction, which overbinds their saddles and complexes (by up to 26 kJ/mol, or 39%, in a few tests in MP2).", "thermal_terms": "Ideal gases at 1 bar, of rigid rotors with unscaled harmonic vibrations, each in one conformer. The entropy of modes under about 100 cm⁻¹ is damped by Grimme's formula. All the methods share these terms.", "rates": "Transition-state theory from the free reactants over each saddle, with Eckart's tunnelling. That is in series with their meeting, as hard spheres 5 Å across, and with the products' parting, by detailed balance with such a meeting (or for a single product, with its falling apart at kT/h). They're forward rates, in the limit of high pressure, with any complex in a steady state. An error of 10 kJ/mol changes one eightfold at 300 °C. The shared entropies' error can be tenfold too, and isn't in the spread."}, "known_errors": ["Against measurements on small molecules, ωB97M-V missed three of our five marks. Its reaction enthalpies are off by 7 kJ/mol on average (8%) in 27 cases with no transition metal, which passed, and by 20 (24%) in 14 with one, which missed. Its 16 rates of abstraction are off threefold on average, which passed. Its 12 other rates are off twentyfold, and their changes between like cases by 106%, which missed. The worst are its only two of transition metals: Ti(NMe2)4 with NH3 is ten million times too slow, for no known reason, and Fe(CO)4 with H2, which changes spin, 20,000 times too fast. Its 20 activation energies are off by 7 kJ/mol (42%), which missed. In that order CCSD(T), which lacks that Ti case, is off by 6%, 16%, elevenfold, eightfold and 21%. Four more cases have no calculated rate. Nearly all the rates are of silanes and germanes, and none is of Mo, W, Ru, Rh or Ir, nor of an exchange between centres, a silylation, an addition to an oxo or a transfer of O.", "In 47 random cases with a rate, most of them small, a separate search from other random starts gave one over ten times higher in 1 (2%), by 300,000 times, and over ten times lower in 2.", "DFT refines only the potential's lowest saddle for a stage, unless that fails. "], "molecules": {"SiCl4": {"spin": "singlet", "reacting_bonds": ["Si–Cl 2.02 Å, order 1.25"], "charges_e": ["Si +0.34"], "dipole_D": 0.01, "symmetry_number": 12}, "H2O": {"spin": "singlet", "reacting_bonds": ["H–O 0.96 Å, order 1.00"], "dipole_D": 2.05, "symmetry_number": 2}, "SiCl3OH": {"spin": "singlet", "reacting_bonds": ["Si–O 1.62 Å, order 1.32"], "charges_e": ["Si +0.40"], "dipole_D": 1.66, "symmetry_number": 1}, "HCl": {"spin": "singlet", "reacting_bonds": ["H–Cl 1.28 Å, order 0.99"], "dipole_D": 1.26, "symmetry_number": 1}}, "reaction_enthalpy_at_298_K_kJ_mol": {"ωB97M-V": -21.8, "PW6B95-D3(BJ)": -19.4, "PBE0-D3(BJ)": -15.9, "r²SCAN-D4": -22.3, "CCSD(T)": -23.5, "range": "7.6 kJ/mol, 37% of their mean size", "signs": "agree"}, "of_which_zero_point_kJ_mol": -5.5, "reaction_entropy_at_298_K_J_mol_K": 18.3, "ωB97M-V_reaction_free_energy_at_1_bar_kJ_mol": {"100 °C": -28.7, "200 °C": -30.6, "300 °C": -32.6, "400 °C": -34.7}, "paths": [{"whole_spin": "singlet", "tries": 192, "path": "The lowest found. A lower one may exist.", "stages": [{"saddle_between": "the reactants' complex and the products' complex, by descents in DFT", "imaginary_mode_cm-1": "490i", "enthalpy_over_the_free_reactants_at_298_K_kJ_mol": {"ωB97M-V": 85.4, "PW6B95-D3(BJ)": 86.3, "PBE0-D3(BJ)": 80.7, "r²SCAN-D4": 76.2, "CCSD(T)": 95.8, "range": "19.6 kJ/mol, 23% of their mean size", "signs": "agree"}, "of_which_zero_point_kJ_mol": -0.2, "entropy_at_298_K_J_mol_K": -133.8, "parting": ["Si–Cl 2.52 Å, order 0.57", "H–O 1.10 Å, order 0.56"], "forming": ["Si–O 1.76 Å, order 0.90", "H–Cl 1.67 Å, order 0.40"], "charge_on_the_first_reactants_atoms_e": -0.22, "structure_Å": "Cl 0.00 0.00 0.00; Si 1.63 -0.45 -1.11; Cl 2.24 -2.37 -1.20; Cl 3.01 -0.16 0.98; Cl 0.86 -0.17 -3.02; O 2.85 0.78 -1.37; H 3.25 0.83 -0.34; H 2.68 1.52 -1.98"}]}], "rates": {"°C": [100, 200, 300, 400], "log10_rate_constant_cm3_per_molecule_and_s": {"ωB97M-V": [-25.3, -22.6, -20.9, -19.6], "PW6B95-D3(BJ)": [-25.4, -22.7, -20.9, -19.6], "PBE0-D3(BJ)": [-24.6, -22.1, -20.4, -19.2], "r²SCAN-D4": [-24.0, -21.6, -20.0, -18.9], "CCSD(T)": [-26.8, -23.8, -21.8, -20.4], "range": [2.8, 2.2, 1.8, 1.5]}, "ωB97M-V_log10_chance_per_collision": [-16.0, -13.4, -11.7, -10.4], "ωB97M-V_limited_at_300_°C_by": "a saddle", "ωB97M-V_tunnelling_factor_at_the_highest_saddle": [1.2, 1.1, 1.1, 1.0]}, "run_times": ["search over shapes, conformers and spins, with the learned potential OrbMol-v2, 4 runs (2 to 6 atoms): 10 to 15 s each on 4 vCPUs (AMD EPYC, Intel Xeon).", "ωB97X-D3(BJ) relaxations and vibrations, and single points in four functionals, in PySCF, 2 runs (5 to 6 atoms): 105 to 136 s each on 8 vCPUs (AMD EPYC).", "ωB97X-D3(BJ) relaxations and vibrations, and single points in four functionals, in PySCF, 2 runs (2 to 3 atoms): 8 to 18 s each on 4 vCPUs (AMD EPYC).", "search for a reaction's path, with the learned potential OrbMol-v2, 2 runs (8 atoms): 140 to 197 s each on 16 vCPUs (AMD EPYC, Intel Xeon).", "ωB97X-D3(BJ) saddle search and vibrations, and single points in four functionals, in PySCF (8 atoms): 752 s on 8 vCPUs (AMD EPYC).", "CCSD(T) in a triple-zeta basis, and MP2 in that and a quadruple-zeta one, in PySCF, 3 runs (5 to 8 atoms): 164 to 670 s each on 8 vCPUs (AMD EPYC, Intel Xeon).", "CCSD(T) in a triple-zeta basis, and MP2 in that and a quadruple-zeta one, in PySCF, 2 runs (2 to 3 atoms): 4 to 5 s each on 4 vCPUs (AMD EPYC)."]}